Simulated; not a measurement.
{"formula": "CsCdCmTe3", "space_group": "Cmcm", "property": "effective masses", "method": {"name": "r²SCAN+rVV10 without spin–orbit coupling or phonons, as the bare bands' conductivity masses, averaged over each edge's carriers at 300 K", "program": "The DFT code and BoltzTraP2 26.3.1", "known_error": "We have no test on magnets or on bands as narrow as its electrons', whose masses depend strongly on the functional, and whose real carriers often hop as small polarons."}, "notes": ["A carrier's mass is the harmonic mean over directions.", "The distance to the next band is the least at one k-point, among the states within 0.1 eV of the edge.", "The moments are held in their order, which a real crystal may have lost at 300 K. Another order, even of nearly the same energy, can halve or double a heavy mass.", "In reality an actinide's 5f bands are much changed by spin–orbit coupling and by correlation, which are left out, so the figures for any edge that is made of them are only a rough guide.", "The remaining notes are on the crystal's structure and ground state.", "Nearly all the compounds of Cm from which the hull is built are copies of like elements' compounds, so a missing competing phase is likelier than usual.", "The gap in r²SCAN+rVV10 is typically 20 to 30% too narrow, by our tests.", "With spin–orbit coupling a gap in r²SCAN+rVV10 is usually too narrow, so it needn't be nearer the real one than the gap without.", "r²SCAN+rVV10 can choose the wrong magnetic order, or give one to a crystal that really has none."], "caution": "The crystal's structure or ground state is in some doubt; see the notes after the results.", "values": {"electron_mass_mₑ": 5.8, "electron_masses_by_direction_mₑ": {"along c": 3.8, "along a": 4.6, "along b": 28}, "electron_density_of_states_mass_mₑ": 8.8, "effective_density_of_conduction_states_at_300_K_per_cm3": 6.6e+20, "distance_to_the_next_conduction_band_of_its_spin_eV": 0.0, "hole_mass_mₑ": 0.62, "hole_masses_by_direction_mₑ": {"along a": 0.26, "along c": 1.8, "along b": 2.3}, "hole_density_of_states_mass_mₑ": 0.95, "effective_density_of_valence_states_at_300_K_per_cm3": 2.3e+19, "distance_to_the_next_valence_band_of_its_spin_eV": 0.03}, "structure": {"cell": {"a": 4.55, "b": 16.683, "c": 11.915}, "sites": [["Cs", "4c", 0, 0.2524, 0.25], ["Cd", "4c", 0, 0.5408, 0.25], ["Cm", "4a", 0, 0, 0], ["Te", "4c", 0, 0.9358, 0.25], ["Te", "8f", 0, 0.3734, 0.5486]], "relaxed_in": "r²SCAN+rVV10", "starting_structure": "a guess, made by putting other elements into another crystal's structure, with its cell estimated from like compounds, by learned potentials and a fit to DFT's volumes"}, "ground_state": {"method": "r²SCAN+rVV10", "program": "dft", "energy_above_hull_meV_per_atom": 0, "magnetic_order": "antiferromagnetic"}, "notes_on_the_results": {"notes": ["The magnetic cell is twice as large as the crystal's primitive cell. That folds the bands, so the next band can be the same one, brought from another wavevector.", "The remaining notes are on the crystal's structure and ground state.", "The ground state's band edges weren't searched for again with spin–orbit coupling, so its gap with that may be too wide."]}, "run_times": {"this_property": ["r²SCAN+rVV10 single point with band energies, 9 runs (24 atoms, 48 k-points, spin-polarised): from 2.2 min (bands at 1 k-point) to 16 min (bands at 166 k-points) on 16 vCPUs, summing to 83 min.", "BoltzTraP2, band interpolation and Boltzmann transport (24 atoms, 42 bands, 665 irreducible k-points): 26 s on 4 vCPUs (AMD EPYC).", "Together these used 22 vCPU-hours."]}}